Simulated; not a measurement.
{"reaction": "WO(CH3O)2F2 + CH3OH → WO(CH3O)3F + HF", "what": "Protolysis in the gas: the CH3O of CH3OH takes the place of F on W, and that leaves with its H.", "about": "One reaction of two uncharged molecules in the gas. The first is a precursor for atomic layer or chemical vapour deposition, a fragment of one or the product of its earlier exchanges, and the other a co-reactant, etchant, by-product or radical that it may meet. Such reactions run where doses overlap, and are only analogues of those on a surface. The reaction was listed by rule, so the same pair may react faster in another way, and its molecules may never have been made. Each is taken as a monomer, though some, such as BH3 and many of Al's, dimerise. Formulas show which atoms are joined, and no multiple bonds.", "method": {"program": "PySCF 2.15.1, in Gaussian basis sets with density fitting. Elements beyond Kr have scalar-relativistic core potentials, and lighter ones no relativity.", "search": "The learned potential OrbMol-v2 searched each molecule's shapes, conformers and spins. It sought the path from random guesses with the bonds half made, and by drawing the free molecules together, and followed each saddle down on both sides. Isomers of one complex are taken to interconvert freely.", "structures": "The lowest few forms of each molecule and the lowest path's saddles were relaxed in ωB97X-D3(BJ), in def2-TZVP with def2-SVP on C and H. So were that path's intermediates, and the reactants' complex and the deepest one where the potential binds them by over 34 kJ/mol, in one whole spin. That functional also gave the harmonic vibrations (by finite differences), the dipoles, the Mayer bond orders and the Hirshfeld charges, whose free atoms are spherical, spin-restricted Hartree–Fock ones.", "energies": "Single points on those structures in def2-TZVPD, with no counterpoise correction. ωB97M-V is the main method, and each molecule has the spin that is lowest in it. Open shells are unrestricted, and so is a singlet saddle, pair's complex or molecule with a partly filled d shell, where ωB97X-D3(BJ) finds that lower. Those states were tested for stability only in that functional, from which the others start. The d⁰ molecules of Cr, Ru and Os were tested too, unless a doubt says otherwise, but are taken as open shells only where all four functionals prefer that by 8 kJ/mol or more, since exact exchange favours it. Other singlet molecules are restricted and untested. r²SCAN has no exact exchange, and usually puts barriers too low. Spin–orbit coupling is left out, but for the levels of free O, OH and halogen atoms, which are from separate first-order PBE0 runs in our DFT code.", "CCSD(T)": "On restricted Hartree–Fock orbitals with a frozen core, in def2-TZVPP, plus MP2's change on going to def2-QZVPP. It isn't extrapolated to a complete basis. Transition metals' outer s and p shells, and the d shells of Ga to Br and In to I, are correlated in these valence bases with no counterpoise correction, which overbinds their saddles and complexes (by up to 26 kJ/mol, or 39%, in a few tests in MP2).", "thermal_terms": "Ideal gases at 1 bar, of rigid rotors with unscaled harmonic vibrations, each in one conformer. The entropy of modes under about 100 cm⁻¹ is damped by Grimme's formula. All the methods share these terms.", "rates": "Transition-state theory from the free reactants over each saddle, with Eckart's tunnelling. That is in series with their meeting, as hard spheres 5 Å across, and with the products' parting, by detailed balance with such a meeting (or for a single product, with its falling apart at kT/h). They're forward rates, in the limit of high pressure, with any complex in a steady state. An error of 10 kJ/mol changes one eightfold at 300 °C. The shared entropies' error can be tenfold too, and isn't in the spread."}, "known_errors": ["Against measurements on small molecules, ωB97M-V missed three of our five marks. Its reaction enthalpies are off by 7 kJ/mol on average (8%) in 27 cases with no transition metal, which passed, and by 20 (24%) in 14 with one, which missed. Its 16 rates of abstraction are off threefold on average, which passed. Its 12 other rates are off twentyfold, and their changes between like cases by 106%, which missed. The worst are its only two of transition metals: Ti(NMe2)4 with NH3 is ten million times too slow, for no known reason, and Fe(CO)4 with H2, which changes spin, 20,000 times too fast. Its 20 activation energies are off by 7 kJ/mol (42%), which missed. In that order CCSD(T), which lacks that Ti case, is off by 6%, 16%, elevenfold, eightfold and 21%. Four more cases have no calculated rate. Nearly all the rates are of silanes and germanes, and none is of Mo, W, Ru, Rh or Ir, nor of an exchange between centres, a silylation, an addition to an oxo or a transfer of O.", "In 47 random cases with a rate, most of them small, a separate search from other random starts gave one over ten times higher in 1 (2%), by 300,000 times, and over ten times lower in 2.", "DFT refines only the potential's lowest saddle for a stage, unless that fails. "], "molecules": {"WO(CH3O)2F2": {"spin": "singlet", "reacting_bonds": ["W–F 1.89 Å, order 0.93"], "charges_e": ["W +0.92"], "dipole_D": 3.63, "symmetry_number": 1}, "CH3OH": {"spin": "singlet", "reacting_bonds": ["H–O 0.96 Å, order 0.98"], "dipole_D": 1.78, "symmetry_number": 1}, "WO(CH3O)3F": {"spin": "singlet", "reacting_bonds": ["W–O 1.86 Å, order 1.12"], "charges_e": ["W +0.90"], "dipole_D": 2.22, "symmetry_number": 1}, "HF": {"spin": "singlet", "reacting_bonds": ["H–F 0.93 Å, order 0.97"], "dipole_D": 1.9, "symmetry_number": 1}}, "reaction_enthalpy_at_298_K_kJ_mol": {"ωB97M-V": 20.0, "PW6B95-D3(BJ)": 17.8, "PBE0-D3(BJ)": 17.6, "r²SCAN-D4": 21.8, "CCSD(T)": 10.8, "range": "11.0 kJ/mol, 62% of their mean size", "signs": "agree"}, "of_which_zero_point_kJ_mol": -5.9, "reaction_entropy_at_298_K_J_mol_K": -24.4, "ωB97M-V_reaction_free_energy_at_1_bar_kJ_mol": {"100 °C": 29.5, "200 °C": 32.3, "300 °C": 35.0, "400 °C": 37.7}, "paths": [{"whole_spin": "singlet", "tries": 208, "path": "The lowest found. A lower one may exist.", "stages": [{"saddle_between": "the reactants' complex and the products' complex, by descents on the potential, whose saddle is like this one", "imaginary_mode_cm-1": "457i", "enthalpy_over_the_free_reactants_at_298_K_kJ_mol": {"ωB97M-V": -12.2, "PW6B95-D3(BJ)": -8.0, "PBE0-D3(BJ)": -11.5, "r²SCAN-D4": -20.7, "range": "12.7 kJ/mol, 97% of their mean size", "signs": "agree"}, "of_which_zero_point_kJ_mol": -2.3, "entropy_at_298_K_J_mol_K": -182.1, "parting": ["W–F 2.33 Å, order 0.31", "H–O 1.22 Å, order 0.45"], "forming": ["W–O 2.05 Å, order 0.67", "H–F 1.14 Å, order 0.51"], "charge_on_the_first_reactants_atoms_e": -0.08, "structure_Å": "W 0.00 0.00 0.00; C -0.42 -2.85 -0.82; H 0.33 -3.35 -0.19; H 0.03 -2.65 -1.81; H -1.29 -3.51 -0.94; O -0.84 -1.64 -0.23; C 0.63 -0.39 2.97; H 0.80 -1.48 2.92; H 0.07 -0.14 3.88; H 1.61 0.11 2.99; O -0.11 0.04 1.85; F 1.98 -1.11 0.50; F 0.74 -0.25 -1.73; O -1.16 1.16 -0.37; C 2.24 1.99 -0.77; H 2.42 1.47 -1.72; H 1.53 2.81 -0.93; H 3.19 2.41 -0.39; O 1.72 1.10 0.22; H 2.21 0.00 0.37"}], "lowest_complexes_found": [{"what": "the reactants' complex", "enthalpy_over_the_free_reactants_at_298_K_kJ_mol": {"ωB97M-V": -71.5, "PW6B95-D3(BJ)": -64.3, "PBE0-D3(BJ)": -61.7, "r²SCAN-D4": -67.9, "range": "9.8 kJ/mol, 15% of their mean size", "signs": "agree"}, "entropy_at_298_K_J_mol_K": -172.7, "parting": ["W–F 1.92 Å, order 0.86", "H–O 0.97 Å, order 0.94"], "forming": ["W–O 2.42 Å, order 0.23", "H–F 2.27 Å, order 0.00"], "charge_on_the_first_reactants_atoms_e": -0.18}]}], "rates": {"°C": [100, 200, 300, 400], "log10_rate_constant_cm3_per_molecule_and_s": {"ωB97M-V": [-14.3, -14.4, -14.5, -14.5], "PW6B95-D3(BJ)": [-14.8, -14.9, -14.9, -14.9], "PBE0-D3(BJ)": [-14.4, -14.5, -14.6, -14.6], "r²SCAN-D4": [-13.8, -13.6, -13.8, -13.9], "range": [1.0, 1.3, 1.1, 1.0]}, "ωB97M-V_log10_chance_per_collision": [-4.9, -5.1, -5.2, -5.3], "ωB97M-V_limited_at_300_°C_by": "a saddle", "ωB97M-V_tunnelling_factor_at_the_highest_saddle": [1.0, 1.0, 1.0, 1.0]}, "doubts": ["Some of these results are doubtful; see the notes after them."], "notes_on_the_results": {"doubts": ["Its highest saddle lies below the free reactants in electronic energy, where transition-state theory overstates the rate. No barrier was sought on the way into the complex before it."]}, "run_times": ["search over shapes, conformers and spins, with the learned potential OrbMol-v2, 4 runs (2 to 18 atoms): 12 to 90 s each on 4 vCPUs (AMD EPYC, Intel Xeon).", "ωB97X-D3(BJ) relaxations and vibrations, and single points in four functionals, in PySCF, 2 runs (14 to 18 atoms): 1,989 to 2,364 s each on 8 vCPUs (Intel Xeon).", "ωB97X-D3(BJ) relaxations and vibrations, and single points in four functionals, in PySCF, 2 runs (2 to 6 atoms): 10 to 31 s each on 4 vCPUs (AMD EPYC).", "search for a reaction's path, with the learned potential OrbMol-v2, 2 runs (20 atoms): 584 to 714 s each on 16 vCPUs (AMD EPYC, Intel Xeon).", "ωB97X-D3(BJ) saddle search and vibrations, and single points in four functionals, in PySCF (20 atoms): 2,116 s on 16 vCPUs (AMD EPYC).", "ωB97X-D3(BJ) relaxation of a complex, its vibrations, and single points in four functionals, in PySCF (20 atoms): 1,640 s on 16 vCPUs (AMD EPYC).", "CCSD(T) in a triple-zeta basis, and MP2 in that and a quadruple-zeta one, in PySCF, 2 runs (14 to 18 atoms): 2,449 to 8,130 s each on 32 vCPUs (AMD EPYC, Intel Xeon).", "CCSD(T) in a triple-zeta basis, and MP2 in that and a quadruple-zeta one, in PySCF, 2 runs (2 to 6 atoms): 4 to 21 s each on 4 vCPUs (AMD EPYC)."]}